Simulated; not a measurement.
{"formula": "Ba8Rh3RuO16", "space_group": "I4/mmm", "property": "Bader charges", "method": {"name": "r²SCAN, with Bader's analysis of the density", "program": "our DFT code", "known_error": "In our tests on over 100 crystals, our DFT code's and VASP's mean charges of an element differed by 0.01 e in the median, and by about 0.3 e at most, in perchlorates, where our DFT code's match a calculation with all the electrons."}, "notes": ["Sites are numbered by element in the order of the structure's list, and are given only where an element's atoms differ by 0.05 e or more.", "A Bader charge is not an oxidation state: in a salt it's usually smaller, and in an alloy it also counts how the atoms share the space.", "Our own script averages the atoms' charges, and gives any maximum of the density on a bond between two like atoms of a non-metal or metalloid to those atoms.", "Electrons between the atoms, as in an electride, count as an atom's unless the density has a maximum there.", "The remaining notes are on the crystal's structure and ground state.", "Without a U, r²SCAN can turn an insulating oxide or halide with moments into a metal.", "The ground state leaves out spin–orbit coupling, which is strong on Rh and Ru, and can change or remove the moments, and with them the order and any gap.", "r²SCAN can give a metal moments that are too large, or that the real one lacks, and can choose the wrong order."], "caution": "The crystal's structure or ground state is in some doubt; see the notes after the results.", "structure": {"cell": {"a": 5.667, "c": 26.669}, "sites": [["Ba", "4e", 0, 0, 0.1779], ["Ba", "4e", 0, 0, 0.3211], ["Ba", "8g", 0, 0.5, 0.0728], ["Rh", "2a", 0, 0, 0], ["Rh", "4d", 0, 0.5, 0.25], ["Ru", "2b", 0, 0, 0.5], ["O", "4e", 0, 0, 0.0779], ["O", "4e", 0, 0, 0.4251], ["O", "8f", 0.25, 0.25, 0.25], ["O", "8g", 0, 0.5, 0.173], ["O", "8h", 0.255, 0.255, 0]], "relaxed_in": "r²SCAN", "starting_structure": "a guess, made by putting other elements into another crystal's structure, and relaxing or resizing it with learned potentials"}, "values": {"mean_charges_e": {"Ba": 1.55, "Rh": 1.52, "Ru": 2.0, "O": -1.18}, "charges_of_unlike_sites_e": {"Rh1": 1.43, "Rh2": 1.56, "O1": -1.27, "O2": -1.25, "O3": -1.1, "O4": -1.25, "O5": -1.13}, "mean_basin_volumes_Å3": {"Ba": 22.6, "Rh": 10.9, "Ru": 9.8, "O": 12.8}}, "ground_state": {"method": "r²SCAN", "program": "our DFT code", "energy_above_hull_meV_per_atom": 0, "magnetic_order": "ferromagnetic", "kind_of_order_is_decided_in_this_method": false}, "notes_on_the_results": {"notes": ["The remaining notes are on the crystal's structure and ground state.", "The magnetic order is undecided, since the lowest states are too close to rank with confidence."]}, "run_times": {"this_property": ["Our DFT code, r²SCAN single point with Bader charges (28 atoms, 200 k-points, spin-polarised): 47 s on 16 vCPUs (AMD EPYC)."]}}